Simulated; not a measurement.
{"material": "perovskite CdTiO₃, stress-free", "wanted": "its energy against competing phases", "series": ["perovskite ATiO₃, stress-free: A changes", "perovskite CdMO₃, stress-free: M changes"], "method": "Plane-wave PAW DFT in VASP 6.6.1 (a patched build, r10), at 0 K and without spin, in a neutral periodic cell, Cd₄Ti₄O₁₂. It has a cutoff of 600 eV, mostly the GW potentials, a correction for Pulay stress, and 16 k-points, moved a quarter of a step off Γ. The learned potential PET-MAD searched for distortions from 34 shaken starts, and PBEsol relaxed its lowest 2 minima and went on from the lowest. Each functional relaxed the atoms and the lattice itself, and went on downhill wherever a vibration at Γ was unstable, alone or with a strain, whose stiffness was taken from the learned potential. So only distortions with this cell's period were tried. PBEsol then relaxed the cell again from forms in which some or all of its oppositely polarised chains of octahedra were made parallel. None ended in another form of this phase that was clearly lower. Each other phase has its own search and relaxations, in a cell and on a k-mesh of its own. The ilmenite-type, 4H hexagonal and defect-pyrochlore cells had no test of their vibrations in DFT. HSE06's energies are for the r²SCAN+rVV10 structures, as PBEsol's on a fine k-mesh plus the hybrid's change from it on a coarse one.", "definitions": "A formula unit is that of the undoped host, CdTiO₃, with its share of any added or missing atoms. Energies have no zero-point or thermal part, and no surfaces. A cell's framework is the bonds of the cations on Ti's sites, up to 1.3 times each one's mean length. The cell counts as its phase while it keeps most of the ideal framework's bonds, gains few others, and keeps roughly its shape, so it may be tilted, distorted, or rebuilt around a dopant. Coordinations are Hoppe's effective ones.", "known_errors": ["These energies have no check against measurements for such oxides.", "In four cases, finer k-meshes moved these energies by up to 1.5 meV per formula unit (6% of that difference), and HSE06's by up to 4 meV (1% of that one).", "The learned potential slightly favours polar forms. Of the first 135 cells that were searched again from another seed, two ended lower, by 1 and 4 meV per formula unit. "], "doubts": ["Some of these results are doubtful; see the notes after them."], "the ilmenite-type phase's energy over the perovskite one's, in meV per formula unit": {"r²SCAN+rVV10": -80.5, "PBEsol": -141.2, "LDA": -114.8, "HSE06": -196.4, "methods_agree_on_the_sign": "yes"}, "the 4H hexagonal phase's energy over the perovskite one's, in meV per formula unit": {"r²SCAN+rVV10": 315.4, "PBEsol": 221.5, "LDA": 278.2, "HSE06": 176.8, "methods_agree_on_the_sign": "yes"}, "the defect-pyrochlore phase's energy over the perovskite one's, in meV per formula unit": {"r²SCAN+rVV10": 1569.1, "PBEsol": 1447.8, "LDA": 1558.7, "HSE06": 1454.6, "methods_agree_on_the_sign": "yes"}, "each_phase_in_r²SCAN+rVV10": {"perovskite": {"space_group": "Pna2_1", "a_b_c_A": [3.785, 3.785, 3.814], "volume_per_formula_unit_A3": 54.62, "mean_bond_A_and_coordination": {"Cd": [2.372, 6.6], "Ti": [1.957, 5.8]}, "framework's_bonds": {"ideal": 24, "lost": 0, "new": 0}, "largest_shift_from_an_ideal_site_A": 0.55, "HSE06_gap_eV": 3.96}, "ilmenite-type": {"space_group": "R-3", "a_b_c_A": [5.236, 5.236, 14.794], "volume_per_formula_unit_A3": 58.54, "mean_bond_A_and_coordination": {"Cd": [2.283, 5.6], "Ti": [1.946, 5.5]}, "framework's_bonds": {"ideal": 12, "lost": 0, "new": 0}, "largest_shift_from_an_ideal_site_A": 0.03, "HSE06_gap_eV": 4.79}, "4H hexagonal": {"space_group": "Cc", "a_b_c_A": [5.393, 5.404, 9.429], "volume_per_formula_unit_A3": 59.45, "mean_bond_A_and_coordination": {"Cd": [2.275, 5.1], "Ti": [1.955, 5.7]}, "framework's_bonds": {"ideal": 24, "lost": 0, "new": 0}, "largest_shift_from_an_ideal_site_A": 1.02, "HSE06_gap_eV": 3.62}, "defect-pyrochlore": {"space_group": "Fd-3m", "a_b_c_A": [9.957, 9.957, 9.957], "volume_per_formula_unit_A3": 61.69, "mean_bond_A_and_coordination": {"Cd": [2.418, 6.0], "Ti": [1.946, 6.0]}, "framework's_bonds": {"ideal": 24, "lost": 0, "new": 0}, "largest_shift_from_an_ideal_site_A": 0.18, "HSE06_gap_eV": 0.73}}, "notes_on_the_results": {"doubts": ["From some starts the learned potential relaxed the defect-pyrochlore cell into another structure, which it put about 1082 meV per formula unit lower, so that cell is probably only metastable."]}, "run_times": ["a search with the learned potential PET-MAD, 4 runs (10 to 20 atoms): 29 to 137 s each on 16 vCPUs (AMD EPYC).", "PBEsol permittivity and Born charges by perturbation theory in Quantum ESPRESSO (20 atoms): 2,520 s on 16 vCPUs (AMD EPYC).", "PBEsol forces on displaced atoms in Quantum ESPRESSO, 3 runs (20 atoms): 346 to 396 s each on 16 vCPUs (Intel Xeon).", "a relaxation with the learned potential PET-MAD (20 atoms): 24 s on 8 vCPUs (Intel Xeon)."]}